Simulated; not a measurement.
{"series": "Adsorption of compounds of W on Si₀.₅Ge₀.₅(100)-(2×1), with one H on each dimer atom", "what_changes": "the ligands", "about": "These values are gathered from the members' own records, and the series may have further members that aren't given here. A pair of members is compared in the methods that have both. The methods disagree on it if two put it in opposite orders, each by more than any stated margin, and it's otherwise too close to tell if one is within that margin. Signs are counted likewise. A percentage is null where the mean size is within the margin. Agreement between methods doesn't show that they're right.", "quantities": [{"quantity": "adsorption energy, in eV", "methods_and_checks": ["Plane-wave PAW DFT, with one adsorbate in a periodic slab's cell. A learned potential proposed the poses, r²SCAN+rVV10 relaxed the best, and the other functionals took its lowest structure, which they relaxed again on metals and left as it was elsewhere, so another form may be lower in them. Each value is for the lowest structure found in which the adsorbate stays whole, counted from the clean slab and the free adsorbate, and is negative for binding. A member that reacted in every start, or in effect in its lowest structure, is missing. Reactions weren't searched for and no barrier was calculated, so a member with no remark on a lower product may be only metastable too. Members can also differ in their cell, as each one's coverage shows, and unlike surfaces in their slab's thickness and in how fully they're ended."], "members": [{"member": "WOCl4", "note": "0.8 per nm²; W bonded to the surface's H at 2.18 Å; its class is unchecked against measurements; its own record has a doubt", "r²SCAN+rVV10": -0.71, "rev-vdW-DF2": -0.67, "RPBE-D3": -0.74, "HSE06-D3": -0.97}, {"member": "WCl5", "note": "0.8 per nm²; W bonded to the surface's H at 1.90 Å; its class is unchecked against measurements", "r²SCAN+rVV10": -0.88, "rev-vdW-DF2": -0.84, "RPBE-D3": -0.9, "HSE06-D3": -1.17, "ωB97M-V": -0.94}, {"member": "WF6", "note": "0.8 per nm²; no bond to the surface; its class is unchecked against measurements; its own record has a doubt", "r²SCAN+rVV10": -0.35, "rev-vdW-DF2": -0.3, "RPBE-D3": -0.38, "HSE06-D3": -0.42}, {"member": "WCl6", "note": "0.8 per nm²; no bond to the surface; its class is unchecked against measurements; its own record has a doubt", "r²SCAN+rVV10": -0.64, "rev-vdW-DF2": -0.66, "RPBE-D3": -0.71, "HSE06-D3": -0.82}, {"member": "W(CO)6", "note": "0.8 per nm²; no bond to the surface; its class is unchecked against measurements", "r²SCAN+rVV10": -0.44, "rev-vdW-DF2": -0.37, "RPBE-D3": -0.43, "HSE06-D3": -0.59, "ωB97M-V": -0.53}, {"member": "W(NtBu)2(NMe2)2", "note": "0.4 per nm²; no bond to the surface; its class is unchecked against measurements", "r²SCAN+rVV10": -0.71, "rev-vdW-DF2": -0.63, "RPBE-D3": -0.67, "HSE06-D3": -0.91, "ωB97M-V": -0.88}], "agreement": {"margin": 0.05, "all methods": {"on_each_member's_sign": {"agree": 6, "disagree": 0}, "on_each_pair's_order": {"agree": 11, "disagree": 0, "too_close_to_tell": 4}}, "rev-vdW-DF2 against r²SCAN+rVV10": {"on_each_member's_sign": {"agree": 6, "disagree": 0}, "on_each_pair's_order": {"agree": 12, "disagree": 0, "too_close_to_tell": 3}, "mean_difference": 0.0433, "mean_absolute_difference_as_percent_of_the_mean_size": 8.0, "mean_absolute_difference_in_changes_between_members_as_percent_of_their_mean_size": 17.0}, "RPBE-D3 against r²SCAN+rVV10": {"on_each_member's_sign": {"agree": 6, "disagree": 0}, "on_each_pair's_order": {"agree": 11, "disagree": 0, "too_close_to_tell": 4}, "mean_difference": -0.0167, "mean_absolute_difference_as_percent_of_the_mean_size": 5.4, "mean_absolute_difference_in_changes_between_members_as_percent_of_their_mean_size": 19.3}, "HSE06-D3 against r²SCAN+rVV10": {"on_each_member's_sign": {"agree": 6, "disagree": 0}, "on_each_pair's_order": {"agree": 14, "disagree": 0, "too_close_to_tell": 1}, "mean_difference": -0.192, "mean_absolute_difference_as_percent_of_the_mean_size": 30.8, "mean_absolute_difference_in_changes_between_members_as_percent_of_their_mean_size": 41.1}, "ωB97M-V against r²SCAN+rVV10": {"on_each_member's_sign": {"agree": 3, "disagree": 0}, "on_each_pair's_order": {"agree": 3, "disagree": 0}, "mean_difference": -0.107, "mean_absolute_difference_as_percent_of_the_mean_size": 15.8, "mean_absolute_difference_in_changes_between_members_as_percent_of_their_mean_size": 25.0}}}]}